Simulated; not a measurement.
{"title": "Ordered monolayers of R–COOH (R = benzyl) on bare AlN(10-10)", "method": "Plane-wave PAW DFT in VASP 6.6.1, at 0 K with no vibrations. rev-vdW-DF2 relaxed the structures, and r²SCAN+rVV10, optB88-vdW and BEEF-vdW are single points on those. The three vdW-DFs use VASP's recommended PAW datasets at 500 eV, and r²SCAN+rVV10 harder ones at 600 eV. The single points have real-space projectors, a dipole correction and on a metal a finer mesh of k-points than the relaxations. Smearing is Gaussian, of 0.15 eV on a metal and otherwise 0.03, and energies are extrapolated to none. At each density, rigid molecules with extended chains were packed from random starts, the learned potential PET-MAD-S with D3 relaxed and varied the best of those, and DFT relaxed the lowest few. The free molecule is the lowest of up to four conformers, with its chain extended. A second search on the potential began from the lowest arrangements of the heads and their protons that it had found with ethyl tails.", "known_errors": "This kind of calculation missed our marks against measured monolayers, each of which was compared at its measured density, or else at the one with the lowest energy per molecule. For 33 layers the change of work function was off by 0.5 to 0.6 eV (69 to 87%, by the functional), mostly too negative, which is about as poor as guessing one value. Only 8 of those were measured from a clean face, and there rev-vdW-DF2 was off by 0.4 eV (56%). The tilts of 22 were off by 23° (109%), mostly too large. The thicknesses of 13 were off by 18%, and the densities of 18 by 19%, both mostly too small. The energies are unchecked. A second, harder search of 55 random layers found a packing over 0.1 eV lower for 3 of them, by up to 0.3 eV (16%). It moved their changes of work function, which depend strongly on the packing, by about 0.14 eV (12%) on average, and by up to 1.6 eV. Finer k-points moved 16 layers' energies by at most 0.02 eV (0.3% on average). The layer is a perfect crystal with at most three molecules in its cell, on a flat face. So small a cell can space the heads unevenly, which overstates a layer's crowding. A real layer has disordered chains, domains and pinholes, and may rebuild the face, as thiolates do on Cu, Ag and Au by binding adatoms. The search started from the stated form of the head, with acidic protons free to move, so another form may be lower. No barrier to forming the layer, or to its falling apart, was calculated. The energies leave out the entropy that a gas loses on binding, and any solvent, so they don't by themselves say which density forms. ", "face": {"name": "bare AlN(10-10)", "made": "The slab was cut from the bulk crystal, with 4 bilayers and a bare, relaxed back. The lowest 2 are held. It keeps the lattice constants of r²SCAN+rVV10, and was relaxed again in each layer's own cell."}, "molecule": {"formula": "C₈H₈O₂", "smiles": "OC(=O)Cc1ccccc1", "R": "benzyl"}, "equation": "R–COOH → RCOO* + H*", "notation": "* marks what is on the face, and a negative energy is downhill from the clean face and the gas. The H* is on one of the face's anions. A tilt is from the face's normal, and the thickness runs from the clean face's highest atom to each molecule's highest, both other than H, and is averaged over the cell's molecules. The change of work function is that of the vacuum level over the face, against that under the slab. It leaves out band bending.", "layers": [{"molecules_per_nm²": 4.32, "area_per_molecule_Å²": 23.2, "molecules_in_the_cell": 2, "k_points": "2×3", "energy_of_the_equation_per_molecule_eV": {"rev-vdW-DF2": -4.36, "r²SCAN+rVV10": -4.64, "optB88-vdW": -4.65, "BEEF-vdW": -4.1}, "energy_per_area_in_rev-vdW-DF2_eV_per_nm²": -18.8, "change_of_work_function_eV": {"rev-vdW-DF2": -0.78, "r²SCAN+rVV10": -0.75, "optB88-vdW": -0.78, "BEEF-vdW": -0.65}, "tilt_of_each_tail_degrees": [40, 28], "thickness_Å": 7.5, "each_molecule's_bonds_to_the_face_Å": ["O–Al 1.85, O–Al 1.88", "O–Al 1.80"], "packings_relaxed_with_the_potential": 480, "DFT's_other_packings_above_it_eV_per_molecule": [0.02, 0.05]}, {"molecules_per_nm²": 3.24, "area_per_molecule_Å²": 30.9, "molecules_in_the_cell": 1, "k_points": "3×4", "energy_of_the_equation_per_molecule_eV": {"rev-vdW-DF2": -4.99, "r²SCAN+rVV10": -5.32, "optB88-vdW": -5.28, "BEEF-vdW": -4.68}, "energy_per_area_in_rev-vdW-DF2_eV_per_nm²": -16.2, "change_of_work_function_eV": {"rev-vdW-DF2": -1.35, "r²SCAN+rVV10": -1.35, "optB88-vdW": -1.35, "BEEF-vdW": -1.25}, "tilt_of_each_tail_degrees": [70], "thickness_Å": 6.0, "each_molecule's_bonds_to_the_face_Å": ["O–Al 1.87, O–Al 1.88"], "packings_relaxed_with_the_potential": 233, "DFT's_other_packings_above_it_eV_per_molecule": [0.1, 0.17]}, {"molecules_per_nm²": 2.59, "area_per_molecule_Å²": 38.6, "molecules_in_the_cell": 2, "k_points": "2×2", "energy_of_the_equation_per_molecule_eV": {"rev-vdW-DF2": -4.99, "r²SCAN+rVV10": -5.34, "optB88-vdW": -5.28, "BEEF-vdW": -4.59}, "energy_per_area_in_rev-vdW-DF2_eV_per_nm²": -12.9, "change_of_work_function_eV": {"rev-vdW-DF2": -1.42, "r²SCAN+rVV10": -1.43, "optB88-vdW": -1.42, "BEEF-vdW": -1.34}, "tilt_of_each_tail_degrees": [99, 71], "thickness_Å": 4.8, "each_molecule's_bonds_to_the_face_Å": ["O–Al 1.88, O–Al 1.89", "O–Al 1.87, O–Al 1.90"], "packings_relaxed_with_the_potential": 461, "DFT's_other_packings_above_it_eV_per_molecule": [0.04, 0.11]}], "between_the_densities": {"molecules_per_nm²_with_the_lowest_energy_per_molecule": {"rev-vdW-DF2": 2.59, "r²SCAN+rVV10": 2.59, "optB88-vdW": 3.24, "BEEF-vdW": 3.24}, "one_density_is_within_0.05_eV_of_the_lowest_in_every_method": true, "energy_of_each_added_molecule_eV": {"from 2.59 to 3.24 per nm²": {"rev-vdW-DF2": -5.0, "r²SCAN+rVV10": -5.2, "optB88-vdW": -5.3, "BEEF-vdW": -5.0}, "from 3.24 to 4.32 per nm²": {"rev-vdW-DF2": -2.5, "r²SCAN+rVV10": -2.6, "optB88-vdW": -2.8, "BEEF-vdW": -2.4}}, "note": "An added molecule's energy is a small difference between two layers, which magnifies their errors several times."}, "structure_of_one_layer": {"molecules_per_nm²": 4.32, "cell_Å": [[-7.818, 1.462, 0.0], [-0.395, -5.849, 0.0], [0.0, 0.0, 36.0]], "atoms_Å": ["Al -1.43 -0.61 1.20 held", "N -2.65 -4.92 1.00 held", "Al -1.56 -3.67 1.76 held", "N -2.45 -2.00 1.84 held", "Al -0.40 -5.83 3.68 held", "N -1.29 -4.17 3.64 held", "Al -0.20 -2.92 4.51 held", "N -1.09 -1.24 4.53 held", "Al -6.85 -3.64 6.34", "N -7.75 -1.97 6.34", "Al -1.58 -3.65 7.25", "N -2.45 -1.97 7.23", "Al -7.83 1.48 9.03", "N -1.30 -4.18 9.08", "Al -0.21 -2.92 9.93", "N -3.83 -2.70 9.90", "Al -6.91 -3.54 1.20 held", "N -7.73 -1.99 1.00 held", "Al -6.64 -0.75 1.76 held", "N -7.53 0.93 1.84 held", "Al -5.49 -2.90 3.68 held", "N -6.37 -1.24 3.64 held", "Al -5.28 0.00 4.51 held", "N -6.57 -4.17 4.53 held", "Al -4.11 -2.19 6.35", "N -5.01 -0.51 6.33", "Al -6.64 -0.73 7.24", "N -7.54 0.95 7.25", "Al -5.43 -2.90 9.07", "N -6.37 -1.24 9.08", "Al -5.23 -0.01 9.92", "N -1.09 -1.26 9.88", "Al -4.17 -2.07 1.20 held", "N -4.99 -0.53 1.00 held", "Al -3.90 0.72 1.76 held", "N -5.19 -3.46 1.84 held", "Al -2.75 -1.44 3.68 held", "N -3.64 0.22 3.64 held", "Al -2.94 -4.38 4.51 held", "N -3.83 -2.71 4.53 held", "Al -1.37 -0.72 6.34", "N -2.66 -4.89 6.33", "Al -4.31 -5.10 7.22", "N -5.22 -3.43 7.24", "Al -2.79 -1.47 9.05", "N -3.63 0.22 9.00", "Al -3.02 -4.31 9.90", "N -6.56 -4.20 9.91", "O -2.64 0.79 11.63", "C -3.55 0.09 12.20", "O -4.70 -0.17 11.68", "C -3.25 -0.47 13.56", "C -3.66 0.45 14.70", "C -3.51 -0.03 16.02", "C -3.86 0.76 17.10", "C -4.36 2.05 16.90", "C -4.51 2.54 15.60", "C -4.16 1.74 14.51", "H -2.17 -0.68 13.62", "H -3.79 -1.43 13.66", "H -3.10 -1.03 16.18", "H -3.74 0.37 18.12", "H -4.64 2.68 17.75", "H -4.89 3.55 15.45", "H -4.28 2.13 13.49", "O 0.02 -3.47 11.63", "C -0.15 -2.75 12.73", "O -0.31 -1.53 12.73", "C -0.14 -3.61 13.99", "C -0.31 -2.89 15.30", "C -1.17 -3.42 16.27", "C -1.31 -2.81 17.52", "C -0.60 -1.64 17.81", "C 0.25 -1.10 16.84", "C 0.41 -1.72 15.60", "H 0.81 -4.18 13.96", "H -0.92 -4.38 13.86", "H -1.73 -4.33 16.05", "H -1.98 -3.25 18.26", "H -0.72 -1.15 18.77", "H 0.80 -0.18 17.06", "H 1.08 -1.28 14.86", "H -6.73 -3.89 10.88", "H -1.17 -1.00 10.88"]}, "run_times": ["rev-vdW-DF2 relaxation of a molecule in VASP, with the learned potential PET-MAD-S choosing the steps, 2 runs (18 atoms): 328 to 359 s each on 32 vCPUs (AMD EPYC).", "single points of a molecule in VASP, in rev-vdW-DF2, optB88-vdW, BEEF-vdW (18 atoms): 261 s on 32 vCPUs (Intel Xeon).", "single points of a molecule in VASP, in r²SCAN+rVV10 (18 atoms): 386 s on 32 vCPUs (AMD EPYC).", "search over packings with the learned potential PET-MAD-S and D3, 12 runs (70 to 116 atoms): 606 to 1,168 s each on 32 vCPUs (AMD EPYC, Intel Xeon).", "rev-vdW-DF2 relaxation in VASP, with the learned potential PET-MAD-S choosing the steps, 9 runs (80 to 116 atoms): 222 to 799 s each on 32 vCPUs (AMD EPYC, Intel Xeon).", "rev-vdW-DF2 relaxation in VASP, with the learned potential PET-MAD-S choosing the steps, 9 runs (32 to 50 atoms): 241 to 737 s each on 16 vCPUs (AMD EPYC, Intel Xeon).", "single points in VASP, in rev-vdW-DF2, optB88-vdW, BEEF-vdW, 3 runs (80 to 116 atoms): 270 to 725 s each on 32 vCPUs (AMD EPYC).", "single points in VASP, in r²SCAN+rVV10, 6 runs (32 to 116 atoms): 282 to 1,385 s each on 32 vCPUs (AMD EPYC, Intel Xeon).", "single points in VASP, in rev-vdW-DF2, with spin, 2 runs (84 to 116 atoms): 262 to 646 s each on 32 vCPUs (AMD EPYC).", "single points in VASP, in rev-vdW-DF2, optB88-vdW, BEEF-vdW, 3 runs (32 to 50 atoms): 425 to 450 s each on 16 vCPUs (AMD EPYC).", "search over packings with the learned potential PET-MAD-S and D3, 6 runs (43 to 50 atoms): 218 to 336 s each on 16 vCPUs (AMD EPYC, Intel Xeon).", "single points in VASP, in rev-vdW-DF2, with spin (50 atoms): 590 s on 16 vCPUs (AMD EPYC)."]}